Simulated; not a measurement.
{"film": "amorphous In–Ga–Zn oxide (In:Ga:Zn = 3:1:2)", "defect": "one F in place of an O", "series": "F atoms in place of O in amorphous In–Ga–Zn oxide (In:Ga:Zn = 3:1:2), from site to site", "method": "Plane-wave PAW DFT in our DFT code, at the one k-point (¼, ¼, ¼) and at the film's own fixed lattice. r²SCAN found the structures, with the middle of a smooth cutoff at 330 eV in the searches and then at 540 eV. HSE06, DD-PBE0 and HISS are single points at those structures, at 510 eV. DD-PBE0 has 1/ε∞ = 0.26 of exact exchange, by the film's calculated ε∞, and HISS is a double range-separated hybrid. An even number of electrons was relaxed without spin, and then tested for a lower magnetic state in r²SCAN, but not in the hybrids. \"HSE06, relaxed\" is no single point, but has each structure converged again in HSE06. At each charge DFT relaxed starting structures about the site. Where a first round of those gave a form of the wanted sort, with an even number of electrons, a learned potential proposed more. The lowest form of that sort was taken, which needn't be the lowest in the cell. Where hops were searched, it then settled, step by step, into any lower minimum that it reaches with its charge kept, either over less than 0.2 eV or, if that minimum is no hop away, by a way no higher than its lowest hop. The film wasn't annealed about it. At +1 it's the ion F⁻ at the chosen O's site, or within 2.5 Å of it. At −1, r²SCAN searched for a form that traps two further electrons on metals, of which one lies within 4.2 Å of that site or of the ion. Where there is none, or the level (+1/−1) lies over the conduction edge, it's a shallow donor as far as this search shows, and any such trap is at most metastable. Its starts had the ion at or beside its site, so that form and level are for an ion that has had no time to diffuse away. Parting into a neutral vacancy and a distant ion is often lower, and is estimated apart, where both were calculated. That adds the vacancy's formation energy to that of the added ion that is its cell's lowest in r²SCAN, with no interaction or barrier. Charge 0 wasn't searched, since all three traps of one electron that we tested gave it to the band in a larger cell. A hop moves the defect by over 1.5 Å, or changes which anions are bonded to each other. It keeps its charge all the way, and in r²SCAN has a barrier back of at least 0.15 eV. Ways on which the charge leaves for a band weren't aimed at, and don't count. A move of under 2.5 Å counts only if the ion both loses a metal and gains one. Changing places with an O was hardly searched. A hop may only cross the void that it's in, and leaving that can take several times as much, so the lowest doesn't show how mobile it is. Its hops were aimed at places between the film's atoms. Most leave its own site vacant, though an O may move in. Those by way of a second vacancy, which may be far lower, weren't searched. A hop's barrier is r²SCAN's highest saddle over the start, with no zero-point energy or correction for images. Where it has several, those within 0.1 eV of that one were tested too, and some lower ones, as where its prefactor is large. Its rate adds the waiting time over any of them that lengthens the wait by a quarter or more in some method. An untested one may still be the slowest. A rate is along that one way, and counts no time in any minimum but the start. A hop's end may fall further. A single hop may be undone, so these aren't the activation energies of diffusion. Climbing-image nudged elastic bands (NEBs) ran towards the likeliest neighbouring minima. A saddle was sought at each hump, and any that converged was relaxed down both sides, until saddles, or NEBs with no hump, joined the two ends, or a few rounds had run. The lowest hops found are given, with each sort of end in turn. Rates are from harmonic transition-state theory with quantum modes and no thermal expansion, times Skodje and Truhlar's tunnelling factor for a parabolic barrier. A prefactor is one saddle's rate divided by exp(−barrier/kT), so it includes the zero-point energy, which the barrier leaves out. Every method's rate has r²SCAN's prefactor, in which any other mode within 15 cm⁻¹ of zero counts as 15. The modes are the whole cell's, at the lower cutoff. Structures and charges are r²SCAN's. A way that was still unjoined after a few rounds of NEBs was dropped, unless those put it under every joined hop, in which case more were run. In, Ga and Zn count as bonded to O, F or N within 2.65, 2.35 and 2.5 Å, and to Cl within 0.35 more. Two anions are bonded within 2.1 Å, or 2.3 with Cl. A metal's count of O leaves out an added O₂. Its bond to O is broken or made if it passes that length by 0.15 Å on both sides.", "film's_making": "The film is modelled by 7 cubic, periodic and stoichiometric cells of 168 atoms, with no surface and no hydrogen of their own. A learned potential cooled each from a melt, at 10 K/ps from 1,900 to 700 K, at no pressure. 1 more of this film's cells was dropped for beginning to crystallise. r²SCAN relaxed the cells to zero pressure, though a cube keeps a shear stress of about 1 GPa, and aged them: it put a vacancy (neutral, and +2) or a proton at each O, or a hydride beside each metal atom, relaxed, undid that and relaxed again, and kept any form that was over 0.04 eV lower with no O–O or metal–metal bond. A wider search can still find lower ones. A sputtered or ALD film isn't made so, and its structure may differ.", "known_errors": "At 14 sites of seven such defects in two compositions, r²SCAN's search was repeated with about twice the starts and paths. Two, of F and Cl in an O's place, found lower starts and hadn't ended. Of the others' 14 lowest barriers, eight stayed within 0.05 eV, and six fell, by 3 to 23%, so a lower hop is often missed. Converged again in cells four times as large, in r²SCAN at the lower cutoff, 13 barriers moved by 0.06 eV (root mean square; 4% of their mean), and one of them by about 20%. Another, which moves 26 atoms, didn't converge there. At the same structures, 94 r²SCAN barriers, none of them O₂'s, differed in VASP by 0.05 eV (root mean square; 4% of their mean), and the oxide ion's by 9%. Against the RPA at the same structures, 131 barriers of F, Cl, N₂ and the oxide ion differed by 8% in r²SCAN, 4% in HSE06, 5% in DD-PBE0 and 14% in HISS (root mean squares, over their mean of 1.3 eV). These defects' prefactors weren't tested, and nor was the harmonic approximation.", "lab_check": "We know of no measured barrier or rate that is surely this defect's, so these values are unchecked.", "cell": {"atoms": "In36 Ga12 Zn24 O96", "side_Å": 12.93, "film's_density_g/cm³": 6.19}, "site": "cell 4, site 73 (In2GaZn), an O that was chosen at random, apart from its cell's others, though its defect then led to a lower form of the cell", "charges": [{"charge": "+1", "start": {"it_is": "a fluoride ion", "its_anions": [{"atom": "F", "its_metals_(and_how_many_O_each_has)": "Zn at 2.12 Å (3 O), In at 2.14 Å (4 O), In at 2.27 Å (5 O)", "Bader_charge_e": -0.8}]}, "search": "18 relaxations at neighbouring places, 28 NEBs and 28 saddles, some of which may be the same, with some steps of its lowest way taken from another search in this cell, whose relaxations and NEBs aren't in these counts", "hops": [{"hop": "F moves to another place", "its_move_Å": 2.0, "its_metals": {"kept": "InZn", "lost": "In", "gained": "In"}, "from_its_site_at_the_start_and_the_end_Å": [0.3, 2.0], "an_O_ends_within_1_Å_of_where_it_was": false, "saddles_on_the_way": 2, "film's_change": {"furthest_move": "F by 2.00 Å", "move_over_0.5_Å": "1 F, 7 O, 1 In and 1 Zn", "bonds_broken": "3 In–O and 2 Zn–O", "bonds_made": "4 In–O and 2 Zn–O"}, "saddle": {"its_unstable_mode_moves_most": "O", "its_anions": [{"atom": "F", "its_metals_(and_how_many_O_each_has)": "Zn at 2.03 Å (3 O), In at 2.17 Å (4 O), Ga at 2.19 Å (4 O)", "Bader_charge_e": -0.81}], "moving_O's_metals": "Zn at 1.83 Å (3 O), Zn at 1.93 Å (4 O), In at 2.04 Å (6 O)", "atoms_within_3.5_Å_of_the_moving_O_xyz": "O 0.00 0.00 0.00; Zn -0.34 -1.11 1.41; Zn 0.35 -0.09 -1.90; In -0.12 2.03 0.14; O 0.52 1.79 -1.87; F 0.96 -0.08 2.58; O -1.55 1.61 1.94; O -1.08 -2.66 -0.81; O 0.98 -2.57 1.47; O 1.21 -1.56 -2.71; O 1.09 2.40 2.12; In 2.70 0.96 1.81; Zn -2.91 0.11 1.81; O -1.17 -0.60 -3.20; O -1.77 -1.41 2.64", "imaginary_wavenumber_cm⁻¹": 77}, "end": {"it_is": "a fluoride ion", "its_anions": [{"atom": "F", "its_metals_(and_how_many_O_each_has)": "Zn at 2.10 Å (3 O), In at 2.20 Å (5 O), In at 2.45 Å (6 O)", "Bader_charge_e": -0.81}]}, "end_over_the_start_eV": {"r²SCAN": 0.65, "HSE06": 0.72, "DD-PBE0": 0.72, "HISS": 0.77, "HSE06, relaxed": 0.74}, "barrier_eV": {"r²SCAN": 0.83, "HSE06": 0.86, "DD-PBE0": 0.86, "HISS": 0.86, "HSE06, relaxed": 0.9}, "barrier's_range_across_methods": {"eV": 0.07, "percent_of_their_mean": 8}, "zero-point_change_eV": 0.05, "rates": {"100 °C": {"prefactor_THz": 0.024, "log10_of_the_rate_per_second": {"r²SCAN": -0.8, "HSE06": -1.3, "DD-PBE0": -1.3, "HISS": -1.3, "HSE06, relaxed": -1.7}, "range_in_decades": 0.9}, "250 °C": {"prefactor_THz": 0.029, "log10_of_the_rate_per_second": {"r²SCAN": 2.5, "HSE06": 2.2, "DD-PBE0": 2.1, "HISS": 2.2, "HSE06, relaxed": 1.8}, "range_in_decades": 0.6}, "400 °C": {"prefactor_THz": 0.032, "log10_of_the_rate_per_second": {"r²SCAN": 4.3, "HSE06": 4.1, "DD-PBE0": 4.0, "HISS": 4.1, "HSE06, relaxed": 3.8}, "range_in_decades": 0.5}}}], "barriers_of_the_other_hops_that_were_found,_in_r²SCAN_at_the_lower_cutoff_eV": [1.43, 1.56, 1.61, 2.41], "notes": ["r²SCAN's search also met a minimum 0.64 eV under the start, with the defect 3.0 Å away and 6 of the atoms moved by over 0.5 Å."]}], "note_on_the_runs": "A run of rough relaxations has up to four, with the time of all and the steps of the longest.", "run_times": ["rough r²SCAN relaxations of a search, in our DFT code, 15 runs (168 atoms): 403 to 2,008 s each on 4 vCPUs (AMD EPYC, AMD EPYC 9755, Intel Xeon).", "rough r²SCAN bands, with their saddles and descents, in our DFT code, 59 runs (168 atoms): 255 to 6,381 s each on 4 vCPUs (AMD EPYC, AMD EPYC 9755, Intel Xeon).", "r²SCAN saddle search and single point, in our DFT code (168 atoms): 188 s on 8 vCPUs (AMD EPYC).", "single points in HSE06, DD-PBE0, HISS, with the search for lower states, in our DFT code, 2 runs (168 atoms): 38 to 46 s each on one H100.", "HSE06 saddle search and single point, in our DFT code (168 atoms): 30 s on one H100.", "r²SCAN relaxation and single point, in our DFT code (168 atoms): 155 s on 8 vCPUs (AMD EPYC).", "HSE06 relaxation and single point, in our DFT code (168 atoms): 24 s on one H100.", "the whole cell's rough r²SCAN force constants, by finite differences, in our DFT code, 3 runs (168 atoms): 196 to 199 s each on one H100.", "single points in r²SCAN, HSE06, DD-PBE0, HISS, with the search for lower states, in our DFT code, 2 runs (168 atoms): 42 to 62 s each on one H100."]}